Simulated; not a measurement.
{"film": "amorphous In–Ga–Zn oxide (In:Ga:Zn = 2:1:2)", "defect": "an oxygen vacancy", "series": "Oxygen vacancies in amorphous In–Ga–Zn oxide (In:Ga:Zn = 2:1:2), from site to site", "method": "Plane-wave PAW DFT in our DFT code, at the one k-point (¼, ¼, ¼) and at the film's own fixed lattice. r²SCAN found the structures, with the middle of a smooth cutoff at 330 eV in the searches and then at 540 eV. HSE06, DD-PBE0 and HISS are single points at those structures, at 510 eV. DD-PBE0 has 1/ε∞ = 0.265 of exact exchange, by the film's calculated ε∞, and HISS is a double range-separated hybrid. An even number of electrons was relaxed without spin, and then tested for a lower magnetic state in r²SCAN, but in the hybrids only at saddles with a narrow gap. \"HSE06, relaxed\" is no single point, but has each structure converged again in HSE06. At each charge DFT relaxed starting structures about the site, and for a full shell that stayed there a learned potential proposed more. The lowest form at the site was taken, which needn't be the lowest in the cell. Where hops were searched, it then settled, step by step, into any lower minimum that it reaches with its electrons kept, either over less than 0.2 eV or, if that minimum is no hop away, by a way no higher than its lowest hop. Values are for the settled form unless they say otherwise. A vacancy lies at that O site of the perfect film which is left over when all O are matched to those by the least movement, so it can move while trapped electrons stay on some of the same metals. An ionised one often settles at another site, and its main level then includes that move. Annealing, which wasn't done, would let an ionised one find lower sites and the glass close up further about it, and so raise its levels. A hop moves an O or H by over 1.5 Å to another site, or changes what an H is bonded to. It keeps any trapped electrons at every minimum and saddle on its way, and in r²SCAN has a barrier back of at least 0.15 eV. Its barrier is r²SCAN's highest saddle over the start, with no zero-point energy or correction for images. Where it has several, those within 0.1 eV of that one were tested too, and some lower ones, as where its prefactor is large. Its rate adds the waiting time over any of them that lengthens the wait by a quarter or more in some method. An untested one may still be the slowest. A rate is along that one way, and counts no time in any minimum but the start. A hop's end may fall further. A single hop may be undone, so these aren't the activation energies of diffusion. Climbing-image nudged elastic bands (NEBs) ran towards the likeliest neighbouring minima. A saddle was sought at each hump, and any that converged was relaxed down both sides, until saddles, or NEBs with no hump, joined the two ends, or a few rounds had run. The lowest hops found are given, with each sort of end in turn. Rates are from harmonic transition-state theory with quantum modes and no thermal expansion, times Skodje and Truhlar's tunnelling factor for a parabolic barrier. A prefactor is one saddle's rate divided by exp(−barrier/kT), so it includes the zero-point energy, which the barrier leaves out. Every method's rate has r²SCAN's prefactor, in which any other mode within 15 cm⁻¹ of zero counts as 15. The modes are the whole cell's, at the lower cutoff. Structures and charges are r²SCAN's. In, Ga and Zn count as bonded to O within 2.65, 2.35 and 2.5 Å, and to H within 2.45, 2.2 and 2.25. A bond to O is broken or made if it passes that by 0.15 Å on both sides. Coordinates are in Å from the O, the vacant site, the H or the middle of two H.", "film's_making": "The film is modelled by 7 cubic, periodic and stoichiometric cells of 161 atoms, with no surface and no hydrogen of their own. A learned potential cooled each from a melt, at 10 K/ps from 1,900 to 700 K, at no pressure. 1 more of this film's cells was dropped for beginning to crystallise. r²SCAN relaxed the cells to zero pressure, though a cube keeps a shear stress of about 1 GPa, and aged them: it put a vacancy (neutral, and +2) or a proton at each O, or a hydride beside each metal atom, relaxed, undid that and relaxed again, and kept any form that was over 0.04 eV lower with no O–O or metal–metal bond. A wider search can still find lower ones. A sputtered or ALD film isn't made so, and its structure may differ.", "known_errors": "At 34 sites r²SCAN's search was repeated with twice the effort and another seed. Of their 50 lowest barriers, 37 stayed within 0.05 eV. The rest moved by a median of 24%, and three several-fold, mostly as the defect began in another form. At the full cutoff and with opposite finite differences, 12 hops' r²SCAN prefactors moved by 0.08 of a decade (root mean square; 20%), but the harmonic approximation itself wasn't tested. Converged again in cells eight times as large, in r²SCAN at the lower cutoff, 61 barriers moved by 0.10 eV (root mean square; 12% of their mean), and most where the defect rearranges the film widely. Nine more had saddles whose filled level lay over r²SCAN's conduction edge or within 0.3 eV of it, and at least four of those ionised. Even with their electrons kept at the defect, the nine fell by 25% on average (17% in HSE06 at those structures), and two by over 75%. At the same structures, 31 r²SCAN barriers differed in VASP by 0.05 eV (root mean square; 6%). Against the RPA at the same structures, 36 barriers of defects with H were on average 12% lower in r²SCAN, and 7 to 8% in HSE06 and DD-PBE0, while HISS's scattered by 12%. For 24 of bare vacancies, the root mean square difference was 5% in HSE06 and DD-PBE0, 10% in r²SCAN and 14% in HISS. ", "lab_check": "We found no measured barrier or rate that is known to be this defect's, so these values are unchecked. Models of films' anneals and transistors' drift that were built on like calculations have missed their tests against measurements.", "cell": {"atoms": "In28 Ga14 Zn28 O91", "side_Å": 12.62, "film's_density_g/cm³": 6.03}, "site": "cell 3, site 116 (In3Ga), an O that was chosen at random, apart from its cell's others", "charges": [{"charge": "+2", "start": {"vacant_O_site_in_the_perfect_film,_which_isn't_the_chosen_one": {"its_metals_(and_how_many_O_each_has)": "Zn at 2.15 Å (5 O), In at 2.15 Å (5 O), In at 2.16 Å (6 O)", "Bader_charge_e": -1.29, "electron's_potential_energy_over_the_mean_at_O_eV": 0.46}}, "search": "22 relaxations at neighbouring places, 31 NEBs and 32 saddles, after pooling with another search in this cell", "hops": [{"hop": "the vacancy moves", "saddles_on_the_way": 2, "at_the_highest": "a rearrangement on the way", "film's_change": {"furthest_move": "O by 1.57 Å", "move_over_0.5_Å": "5 O, 3 Zn and 1 In", "bonds_broken": "5 In–O and 4 Zn–O", "bonds_made": "3 In–O and 4 Zn–O"}, "saddle": {"its_unstable_mode_moves_most": "Zn", "moving_O's_metals": "In at 2.00 Å (4 O), In at 2.10 Å (6 O), In at 2.13 Å (6 O)", "atoms_within_3.5_Å_of_the_moving_O_xyz": "O 0.00 0.00 0.00; In 0.42 1.47 1.29; In -1.24 -1.52 0.75; In 1.31 -1.00 -1.36; O -0.17 -2.53 -0.89; O 2.78 0.52 -1.26; O -3.03 -0.72 -0.01; O 2.11 0.73 2.24; O 0.01 -2.07 2.40; In 2.15 -1.31 1.95; O 1.19 2.99 0.10; O 2.40 -2.29 0.08; O 0.15 -0.76 -3.23; O -2.17 0.03 2.69; O -1.63 3.01 0.43; Zn 2.06 2.25 -1.65", "imaginary_wavenumber_cm⁻¹": 49}, "end": {"metals_about_the_emptied_site": "In3Zn"}, "end_over_the_start_eV": {"r²SCAN": 0.29, "HSE06": 0.21, "DD-PBE0": 0.2, "HISS": 0.12, "HSE06, relaxed": 0.19}, "barrier_eV": {"HISS": 0.6}, "barrier's_range_across_methods": {"eV": 0.05, "percent_of_their_mean": 8}, "zero-point_change_eV": -0.02, "rates": {"100 °C": {"prefactor_THz": 19.0, "log10_of_the_rate_per_second": {"r²SCAN": 5.5, "HSE06": 5.7, "DD-PBE0": 5.7, "HISS": 5.1}, "range_in_decades": 0.6}, "250 °C": {"prefactor_THz": 18.0, "log10_of_the_rate_per_second": {"r²SCAN": 7.7, "HSE06": 7.9, "DD-PBE0": 7.8, "HISS": 7.4}, "range_in_decades": 0.4}, "400 °C": {"prefactor_THz": 17.0, "log10_of_the_rate_per_second": {"r²SCAN": 8.9, "HSE06": 9.0, "DD-PBE0": 9.0, "HISS": 8.7}, "range_in_decades": 0.3}}, "notes": ["At the saddle, relaxing in HSE06 led to another structure, with a move of 1.2 Å, so that has no value."]}, {"hop": "the vacancy moves", "saddles_on_the_way": 1, "at_the_highest": "a rearrangement on the way", "film's_change": {"furthest_move": "O by 1.62 Å", "move_over_0.5_Å": "6 O and 2 Zn", "bonds_broken": "4 In–O and 1 Zn–O", "bonds_made": "3 In–O and 3 Zn–O"}, "saddle": {"its_unstable_mode_moves_most": "O", "moving_O's_metals": "In at 2.03 Å (5 O), In at 2.07 Å (5 O), In at 2.07 Å (5 O)", "atoms_within_3.5_Å_of_the_moving_O_xyz": "O 0.00 0.00 0.00; In 0.28 -1.43 1.42; In 0.98 -0.19 -1.81; In -1.37 1.56 0.08; O -0.48 1.64 -2.01; Zn -2.09 -1.70 -0.96; O -0.72 -2.87 0.08; O 1.87 -2.02 -1.11; Zn 2.69 1.37 0.40; O -2.99 0.25 -0.54; O -1.57 1.67 2.11; O 2.93 -0.39 1.22; O 2.92 0.51 -1.39; O -1.60 -1.54 2.47; O 1.71 2.98 -0.29; O 0.95 -0.38 3.29", "imaginary_wavenumber_cm⁻¹": 88}, "end": {"metals_about_the_emptied_site": "In2GaZn"}, "end_over_the_start_eV": {"r²SCAN": 0.38, "HSE06": 0.39, "DD-PBE0": 0.4, "HISS": 0.48, "HSE06, relaxed": 0.4}, "barrier_eV": {"r²SCAN": 0.65, "HSE06": 0.62, "DD-PBE0": 0.62, "HISS": 0.63, "HSE06, relaxed": 0.63}, "barrier's_range_across_methods": {"eV": 0.02, "percent_of_their_mean": 4}, "zero-point_change_eV": -0.02, "rates": {"100 °C": {"prefactor_THz": 23.0, "log10_of_the_rate_per_second": {"r²SCAN": 4.6, "HSE06": 4.9, "DD-PBE0": 4.9, "HISS": 4.8, "HSE06, relaxed": 4.9}, "range_in_decades": 0.3}, "250 °C": {"prefactor_THz": 22.0, "log10_of_the_rate_per_second": {"r²SCAN": 7.1, "HSE06": 7.3, "DD-PBE0": 7.3, "HISS": 7.3, "HSE06, relaxed": 7.3}, "range_in_decades": 0.2}, "400 °C": {"prefactor_THz": 22.0, "log10_of_the_rate_per_second": {"r²SCAN": 8.5, "HSE06": 8.7, "DD-PBE0": 8.7, "HISS": 8.6, "HSE06, relaxed": 8.6}, "range_in_decades": 0.2}}}, {"hop": "the vacancy moves", "saddles_on_the_way": 2, "film's_change": {"furthest_move": "O by 2.73 Å", "move_over_0.5_Å": "4 O, 1 In and 1 Zn", "bonds_broken": "2 In–O, 1 Ga–O and 3 Zn–O", "bonds_made": "4 In–O and 3 Zn–O"}, "saddle": {"its_unstable_mode_moves_most": "O", "moving_O's_metals": "In at 1.99 Å (4 O), In at 2.08 Å (6 O), Zn at 2.21 Å (5 O)", "atoms_within_3.5_Å_of_the_moving_O_xyz": "O 0.00 0.00 0.00; In 1.32 -1.40 -0.49; In -1.21 1.25 -1.15; Zn -1.60 -0.86 1.27; O 0.10 -0.39 2.57; Zn 1.52 0.71 2.07; O -2.90 0.26 0.13; O -1.38 2.61 0.44; O -1.37 -0.05 -2.74; O -1.89 -2.57 0.28; O 1.35 -2.83 1.01; In -2.31 -1.69 -1.69; O 3.20 -0.71 -0.89; O 0.09 2.71 -2.21", "imaginary_wavenumber_cm⁻¹": 115}, "end": {"metals_about_the_emptied_site": "In2Zn"}, "end_over_the_start_eV": {"r²SCAN": -0.14, "HSE06": -0.05, "DD-PBE0": -0.04, "HISS": 0.06, "HSE06, relaxed": -0.04}, "barrier_eV": {"r²SCAN": 1.16, "HSE06": 1.24, "DD-PBE0": 1.25, "HISS": 1.36, "HSE06, relaxed": 1.23}, "barrier's_range_across_methods": {"eV": 0.2, "percent_of_their_mean": 16}, "zero-point_change_eV": -0.04, "rates": {"100 °C": {"prefactor_THz": 32.0, "log10_of_the_rate_per_second": {"r²SCAN": -2.2, "HSE06": -3.2, "DD-PBE0": -3.3, "HISS": -4.9, "HSE06, relaxed": -3.1}, "range_in_decades": 2.7}, "250 °C": {"prefactor_THz": 30.0, "log10_of_the_rate_per_second": {"r²SCAN": 2.3, "HSE06": 1.6, "DD-PBE0": 1.5, "HISS": 0.3, "HSE06, relaxed": 1.6}, "range_in_decades": 1.9}, "400 °C": {"prefactor_THz": 28.0, "log10_of_the_rate_per_second": {"r²SCAN": 4.8, "HSE06": 4.2, "DD-PBE0": 4.1, "HISS": 3.3, "HSE06, relaxed": 4.2}, "range_in_decades": 1.5}}}, {"hop": "the vacancy moves", "saddles_on_the_way": 2, "film's_change": {"furthest_move": "O by 2.63 Å", "move_over_0.5_Å": "5 O, 1 In, 1 Zn and 1 Ga", "bonds_broken": "6 In–O and 2 Zn–O", "bonds_made": "5 In–O, 1 Ga–O and 3 Zn–O"}, "saddle": {"its_unstable_mode_moves_most": "O", "moving_O's_metals": "In at 2.08 Å (5 O), In at 2.10 Å (5 O), In at 2.54 Å (6 O)", "atoms_within_3.5_Å_of_the_moving_O_xyz": "O 0.00 0.00 0.00; In -1.24 0.07 -1.67; In 0.37 -1.86 0.90; In 1.66 1.21 1.49; O 1.76 -0.79 1.98; O -0.10 2.96 0.66; O -1.26 -2.17 -1.73; O 1.53 -2.53 -0.74; O -1.98 2.13 -1.26; O -0.93 0.19 3.05; In 2.96 -1.10 -1.24; In -2.82 0.11 1.97; Zn 1.07 3.18 -0.87", "imaginary_wavenumber_cm⁻¹": 55}, "end": {"metals_about_the_emptied_site": "In2Zn"}, "end_over_the_start_eV": {"HSE06": 0.82, "DD-PBE0": 0.87, "HISS": 1.26, "HSE06, relaxed": 0.81}, "barrier_eV": {"r²SCAN": 1.22, "HSE06": 1.31, "DD-PBE0": 1.33, "HISS": 1.51, "HSE06, relaxed": 1.32}, "barrier's_range_across_methods": {"eV": 0.29, "percent_of_their_mean": 21}, "zero-point_change_eV": -0.05, "other_saddles_that_slow_it": [{"over_r²SCAN's_highest_eV": {"r²SCAN": -0.05, "HSE06": 0.11, "DD-PBE0": 0.14, "HISS": 0.39}, "imaginary_wavenumber_cm⁻¹": 52, "zero-point_change_eV": -0.14, "prefactor_THz": {"100 °C": 3400.0, "250 °C": 1900.0, "400 °C": 1500.0}}], "rates": {"100 °C": {"prefactor_THz": 120.0, "log10_of_the_rate_per_second": {"r²SCAN": -2.5, "HSE06": -4.0, "DD-PBE0": -4.5, "HISS": -10.1, "HSE06, relaxed": -4.1}, "range_in_decades": 7.6}, "250 °C": {"prefactor_THz": 100.0, "log10_of_the_rate_per_second": {"r²SCAN": 2.2, "HSE06": 1.2, "DD-PBE0": 0.8, "HISS": -3.0, "HSE06, relaxed": 1.1}, "range_in_decades": 5.2}, "400 °C": {"prefactor_THz": 97.0, "log10_of_the_rate_per_second": {"r²SCAN": 4.8, "HSE06": 4.0, "DD-PBE0": 3.8, "HISS": 1.0, "HSE06, relaxed": 3.9}, "range_in_decades": 3.8}}, "notes": ["Its rates count the other saddle given too, while the barrier and the prefactor beside them are those of r²SCAN's highest alone. A height over it is from single points at both saddles, as the search left them, with spin tested only at a narrow gap. Relaxed HSE06 takes HSE06's."]}]}, {"charge": "0", "start": {"vacant_O_site_in_the_perfect_film": {"its_metals_(and_how_many_O_each_has)": "Ga at 1.82 Å (4 O), In at 2.17 Å (5 O), In at 2.27 Å (5 O), In at 2.31 Å (6 O)", "Bader_charge_e": -1.29, "electron's_potential_energy_over_the_mean_at_O_eV": -0.49}, "trapped_electrons": {"of_the_highest_filled_level": "Ga with 3 O has 24% (and gains 0.80 e), In with 4 O has 9% (and gains 0.32 e)", "closest_of_those_metals": "Ga–In at 2.75 Å, against 3.16 in the perfect film"}}, "search": "13 relaxations at neighbouring places, 10 NEBs and 12 saddles", "ionising": "It can give electrons to the conduction band. In r²SCAN the lowest such way found has its top 0.55 eV over the start. That is only an upper bound, and has no rate, since the band lies well over its true edge at this k-point.", "hops": "None with a converged saddle and its electrons trapped all the way was found within about 3.5 eV, which doesn't show that there is none."}], "note_on_the_runs": "A run of rough relaxations has up to four, with the time of all and the steps of the longest.", "run_times": ["rough r²SCAN relaxations of a search, in our DFT code, 11 runs (160 atoms): 59 to 490 s each on 8 vCPUs (AMD EPYC).", "rough r²SCAN bands, with their saddles and descents, in our DFT code, 41 runs (160 atoms): 115 to 1,283 s each on 8 vCPUs (AMD EPYC).", "a rough r²SCAN saddle and its descents, in our DFT code, 2 runs (160 atoms): 269 to 556 s each on 4 vCPUs (AMD EPYC 9755).", "r²SCAN saddle search and single point, in our DFT code, 5 runs (160 atoms): 266 to 587 s each on 8 vCPUs (AMD EPYC, AMD EPYC 9755).", "single points in HSE06, DD-PBE0, HISS, with the search for lower states, in our DFT code, 2 runs (160 atoms): 36 to 39 s each on one H100.", "HSE06 saddle search and single point, in our DFT code (160 atoms): 57 s on one H100.", "r²SCAN relaxation and single point, in our DFT code, 4 runs (160 atoms): 187 to 221 s each on 8 vCPUs (AMD EPYC).", "HSE06 relaxation and single point, in our DFT code (160 atoms): 22 s on one H100.", "the whole cell's rough r²SCAN force constants, by finite differences, in our DFT code, 4 runs (160 atoms): 145 to 169 s each on one H200.", "the whole cell's rough r²SCAN force constants, by finite differences, in our DFT code, 2 runs (160 atoms): 170 to 212 s each on one H100.", "single points in HSE06, DD-PBE0, HISS, with the search for lower states, in our DFT code, 6 runs (160 atoms): 35 to 47 s each on one H200.", "HSE06 saddle search and single point, in our DFT code, 3 runs (160 atoms): 27 to 44 s each on one H200.", "HSE06 relaxation and single point, in our DFT code, 3 runs (160 atoms): 19 to 27 s each on one H200.", "single points in r²SCAN, HSE06, DD-PBE0, HISS, with the search for lower states, in our DFT code, 2 runs (160 atoms): 39 to 43 s each on one H100."]}